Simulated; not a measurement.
{"series": "Adsorption of the hydrides of Ge, As, Se and Br on aminated monoclinic HfO₂(001), with 3.8 bridging NH₂ and 3.8 bridging OH per nm²", "what_changes": "the element", "about": "These values are gathered from the members' own records, and the series may have further members that aren't given here. A pair of members is compared in the methods that have both. The methods disagree on it if two put it in opposite orders, each by more than any stated margin, and it's otherwise too close to tell if one is within that margin. Signs are counted likewise. A percentage is null where the mean size is within the margin. Agreement between methods doesn't show that they're right.", "quantities": [{"quantity": "adsorption energy, in eV", "methods_and_checks": ["Plane-wave PAW DFT, with one adsorbate in a periodic slab's cell. A learned potential proposed the poses, r²SCAN+rVV10 relaxed the best, and the other functionals took its lowest structure, which they relaxed again on metals and left as it was elsewhere, so another form may be lower in them. Each value is for the lowest structure found in which the adsorbate stays whole, counted from the clean slab and the free adsorbate, and is negative for binding. A member that reacted in every start, or in effect in its lowest structure, is missing. Reactions weren't searched for and no barrier was calculated, so a member with no remark on a lower product may be only metastable too. Members can also differ in their cell, as each one's coverage shows, and unlike surfaces in their slab's thickness and in how fully they're ended."], "members": [{"member": "GeH4", "note": "0.9 per nm²; H partly bonded to the surface's Hf at 2.64 Å; counted from a metastable form of the clean slab; its class is unchecked against measurements", "r²SCAN+rVV10": -0.33, "rev-vdW-DF2": -0.26, "RPBE-D3": -0.33, "HSE06-D3": -0.42, "ωB97M-V": -0.37}, {"member": "AsH3", "note": "0.9 per nm²; As bonded to the surface's Hf at 3.16 Å; counted from a metastable form of the clean slab; its class is unchecked against measurements", "r²SCAN+rVV10": -0.45, "rev-vdW-DF2": -0.34, "RPBE-D3": -0.36, "HSE06-D3": -0.56, "ωB97M-V": -0.48}, {"member": "HBr", "note": "0.9 per nm²; hydrogen-bonded; counted from a metastable form of the clean slab; the search also met a lower product of a reaction, at -1.54 eV in r²SCAN+rVV10; its class is unchecked against measurements", "r²SCAN+rVV10": -0.33, "rev-vdW-DF2": -0.28, "RPBE-D3": -0.37, "HSE06-D3": -0.38, "ωB97M-V": -0.24}], "agreement": {"margin": 0.05, "all methods": {"on_each_member's_sign": {"agree": 3, "disagree": 0}, "on_each_pair's_order": {"agree": 0, "disagree": 0, "too_close_to_tell": 3}}, "rev-vdW-DF2 against r²SCAN+rVV10": {"on_each_member's_sign": {"agree": 3, "disagree": 0}, "on_each_pair's_order": {"agree": 2, "disagree": 0, "too_close_to_tell": 1}, "mean_difference": 0.0767, "mean_absolute_difference_as_percent_of_the_mean_size": 20.7, "mean_absolute_difference_in_changes_between_members_as_percent_of_their_mean_size": 50.0}, "RPBE-D3 against r²SCAN+rVV10": {"on_each_member's_sign": {"agree": 3, "disagree": 0}, "on_each_pair's_order": {"agree": 0, "disagree": 0, "too_close_to_tell": 3}, "mean_difference": 0.0167, "mean_absolute_difference_as_percent_of_the_mean_size": 11.7, "mean_absolute_difference_in_changes_between_members_as_percent_of_their_mean_size": 108.3}, "HSE06-D3 against r²SCAN+rVV10": {"on_each_member's_sign": {"agree": 3, "disagree": 0}, "on_each_pair's_order": {"agree": 2, "disagree": 0, "too_close_to_tell": 1}, "mean_difference": -0.0833, "mean_absolute_difference_as_percent_of_the_mean_size": 22.5, "mean_absolute_difference_in_changes_between_members_as_percent_of_their_mean_size": 50.0}, "ωB97M-V against r²SCAN+rVV10": {"on_each_member's_sign": {"agree": 3, "disagree": 0}, "on_each_pair's_order": {"agree": 2, "disagree": 0, "too_close_to_tell": 1}, "mean_difference": 0.00667, "mean_absolute_difference_as_percent_of_the_mean_size": 14.4, "mean_absolute_difference_in_changes_between_members_as_percent_of_their_mean_size": 108.3}}}]}